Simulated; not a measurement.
{"formula": "CaMn6P4", "space_group": "P-6m2", "property": "Bader charges", "method": {"name": "r²SCAN, with Bader's analysis of the density", "program": "our DFT code", "known_error": "In our tests on over 100 crystals, our DFT code's and VASP's mean charges of an element differed by 0.01 e in the median, and by about 0.3 e at most, in perchlorates, where our DFT code's match a calculation with all the electrons."}, "notes": ["Sites are numbered by element in the order of the structure's list, and are given only where an element's atoms differ by 0.05 e or more.", "A Bader charge is not an oxidation state: in a salt it's usually smaller, and in an alloy it also counts how the atoms share the space.", "Our own script averages the atoms' charges, and gives any maximum of the density on a bond between two like atoms of a non-metal or metalloid to those atoms.", "Electrons between the atoms, as in an electride, count as an atom's unless the density has a maximum there.", "The remaining notes are on the crystal's structure and ground state.", "r²SCAN can give a metal moments that are too large, or that the real one lacks, and can choose the wrong order.", "r²SCAN's large moments on Mn made several metals' volumes over 5% too large in our tests."], "caution": "The crystal's structure or ground state is in some doubt; see the notes after the results.", "structure": {"cell": {"a": 7.164, "c": 3.622}, "sites": [["Ca", "1a", 0, 0, 0], ["Mn", "3j", 0.5377, 0.4623, 0], ["Mn", "3k", 0.2039, 0.7961, 0.5], ["P", "1c", "1/3", "2/3", 0], ["P", "3k", 0.8208, 0.1792, 0.5]], "relaxed_in": "r²SCAN", "starting_structure": "a guess, made by putting other elements into a known structure and scaling its cell"}, "values": {"mean_charges_e": {"Ca": 1.35, "Mn": 0.7, "P": -1.38}, "charges_of_unlike_sites_e": {"Mn1": 0.78, "Mn2": 0.61, "P1": -1.52, "P2": -1.34}, "mean_basin_volumes_Å3": {"Ca": 12.0, "Mn": 11.6, "P": 19.8}}, "ground_state": {"method": "r²SCAN", "program": "our DFT code", "energy_above_hull_meV_per_atom": 84, "magnetic_order": "ferrimagnetic"}, "notes_on_the_results": {"notes": ["The remaining notes are on the crystal's structure and ground state.", "A non-collinear magnetic order, of which none was calculated, is likely to be lower.", "In its magnetic order, a distortion strains the crystal by up to 0.6% and shifts atoms by up to 0.03 Å, which is averaged out in the structure that is given."]}, "run_times": {"this_property": ["Our DFT code, r²SCAN single point with Bader charges (11 atoms, 540 k-points, spin-polarised): 48 s on 16 vCPUs (AMD EPYC)."]}}